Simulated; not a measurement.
{"series": "On bare bixbyite Y₂O₃(111), M(CH₃)₃ converts the oxide: one Y atom leaves with CH₃ ligands, and the rest of the reagent stays", "what_changes": "the central atom M", "about": "These values are gathered from the members' own records, and the series may have further members that aren't given here. A pair of members is compared in the methods that have both. The methods disagree on it if two put it in opposite orders, each by more than any stated margin, and it's otherwise too close to tell if one is within that margin. Signs are counted likewise. A percentage is null where the mean size is within the margin. Agreement between methods doesn't show that they're right.", "quantities": [{"quantity": "the energy of the conversion, in eV", "methods_and_checks": ["A model of a step in thermal atomic layer etching. Materials and reagents are varied systematically, so this pair needn't be a known or workable etch. Each value is the energy of its equation's right side less the left, so a large positive one is a very unfavourable step. What isn't in square brackets is a gas. Each gas is the one written molecule, though some would condense or form dimers, as those of Al and Ga do strongly. A conversion counts from the free reagent and the bare surface, so it includes the binding of all that stays. The merely adsorbed reagent may lie far lower, so a negative value doesn't show that the oxide is etched. Plane-wave PAW DFT, with no zero-point terms. Learned potentials proposed the structures, r²SCAN+rVV10 converged them, and any other method is a single point on those. RPBE has no dispersion term, so can put a state that dispersion binds, as it does a large adsorbed molecule, far too high. This sort of step hasn't been checked against measurements on surfaces. With two or more ligands on the atom, one search alone can miss a far lower form. "], "members": [{"member": "Al", "note": "[surface] + Al(CH₃)₃ → [converted surface] + Y(CH₃)₃.", "r²SCAN+rVV10": 3.5, "HSE06-D3(BJ)": 3.67, "rev-vdW-DF2": 3.45, "RPBE": 3.19, "ωB97M-V": 3.57}, {"member": "B", "note": "[surface] + B(CH₃)₃ → [converted surface] + Y(CH₃)₃. In the converted surface, 2 of the surface's own O have changed site. That state's energy includes this, on which the methods can differ much.", "r²SCAN+rVV10": 6.21, "HSE06-D3(BJ)": 6.32, "rev-vdW-DF2": 6.0, "RPBE": 5.47, "ωB97M-V": 6.35}, {"member": "Ga", "note": "[surface] + Ga(CH₃)₃ → [converted surface] + Y(CH₃)₃.", "r²SCAN+rVV10": 5.67, "HSE06-D3(BJ)": 5.83, "rev-vdW-DF2": 5.62, "RPBE": 5.33, "ωB97M-V": 5.8}, {"member": "In", "note": "[surface] + In(CH₃)₃ → [converted surface] + Y(CH₃)₃.", "r²SCAN+rVV10": 5.08, "HSE06-D3(BJ)": 5.3, "rev-vdW-DF2": 5.16, "RPBE": 4.95, "ωB97M-V": 5.31}], "agreement": {"margin": 0.03, "all methods but RPBE": {"on_each_member's_sign": {"agree": 4, "disagree": 0}, "on_each_pair's_order": {"agree": 6, "disagree": 0}}, "all methods": {"on_each_member's_sign": {"agree": 4, "disagree": 0}, "on_each_pair's_order": {"agree": 6, "disagree": 0}}, "HSE06-D3(BJ) against r²SCAN+rVV10": {"on_each_member's_sign": {"agree": 4, "disagree": 0}, "on_each_pair's_order": {"agree": 6, "disagree": 0}, "mean_difference": 0.165, "mean_absolute_difference_as_percent_of_the_mean_size": 3.2, "mean_absolute_difference_in_changes_between_members_as_percent_of_their_mean_size": 3.9}, "rev-vdW-DF2 against r²SCAN+rVV10": {"on_each_member's_sign": {"agree": 4, "disagree": 0}, "on_each_pair's_order": {"agree": 6, "disagree": 0}, "mean_difference": -0.0575, "mean_absolute_difference_as_percent_of_the_mean_size": 1.9, "mean_absolute_difference_in_changes_between_members_as_percent_of_their_mean_size": 10.0}, "ωB97M-V against r²SCAN+rVV10": {"on_each_member's_sign": {"agree": 4, "disagree": 0}, "on_each_pair's_order": {"agree": 6, "disagree": 0}, "mean_difference": 0.142, "mean_absolute_difference_as_percent_of_the_mean_size": 2.8, "mean_absolute_difference_in_changes_between_members_as_percent_of_their_mean_size": 5.6}, "RPBE against r²SCAN+rVV10": {"on_each_member's_sign": {"agree": 4, "disagree": 0}, "on_each_pair's_order": {"agree": 6, "disagree": 0}, "mean_difference": -0.38, "mean_absolute_difference_as_percent_of_the_mean_size": 7.4, "mean_absolute_difference_in_changes_between_members_as_percent_of_their_mean_size": 21.3}}}]}